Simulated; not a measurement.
{"what": "One Ar atom of 25 eV hits bare anatase TiO₂(101), along the normal, as an ion from a plasma would", "aimed_at": "a point 0.1 Å from the highest Ti atom", "series": "Other records change one of the energy, the projectile, the angle, the aim and the surface.", "method": "Born–Oppenheimer dynamics on r²SCAN forces from plane-wave PAW DFT in VASP, at a cutoff of 400 eV, with the PAW files O_GW_new, Ti_sv_GW and Ar_GW, the Γ point, Gaussian smearing of 0.08 eV and no dipole correction. Our script moved the atoms by velocity Verlet, with a varying time step. The slab was relaxed in r²SCAN, to forces of 0.04 eV/Å, and starts at rest, with no thermal or zero-point motion. The Ar arrives as a neutral atom with 25 eV far from the surface, and stands for an ion that has been neutralised on its way in. The atoms at the slab's back are on weak springs, with friction and a mass of at least 16 daltons, so that they take up the shock as a deep solid would. Atoms over 4.3 Å to the side of the first contact have a weaker friction, which takes up what would have spread sideways, unless the projectile has touched them or they're off their sites. Spin-polarised states are tried as atoms come loose. They're also tried every 70 steps while a bond is broken. From 140 fs on, up to 32 more trials come every four steps while a recoil of B, C, N, O, S, Se, Mo or W that has been torn from its bonds has no moment, or has come back with a high spin (when a lower one is tried), and up to 20 of them every ten steps while a bond is broken and there's no spin. A torn recoil counts as loose. If a trial's state is lower, and the atom or group that gains the moment is loose, that gets the difference back as motion, having been pulled back by too high a state. Otherwise the difference is lost. Whatever comes clear of the slab is taken out of the cell, and its energy is corrected for the rest of its way by calculating it and the slab apart. The run ends 60 fs after the last atom had 1 eV or was on its way out, or at a limit of time or steps. It goes on for up to 510 fs after the hardest collision while a halogen, or a projectile heavier than He, is driven in and most of the energy is potential, since it may then rebound. If a bond has changed, an atom other than H is over 2 Å from its place, or the slab has gained or lost an atom, it's then relaxed with its back held, which is a sudden quench.", "surface": "The slab was cut from the bulk crystal, with 4 corrugated layers, of which the lowest is held. Its back is bare and relaxed. The cell is Ti₄₈O₉₆, over 116 Å², and 12.8 Å thick. Here only 30 atoms count as its back, and the rest are free.", "known_errors": "This is one trajectory, and no yield or mean. The first collision changes smoothly with the aim and the energy, but what leaves and what damage stays can change wholly with a shift of a few tenths of an Å, as a real surface's vibrations would bring. The surface is undamaged, where one under a plasma is soon disordered. The electrons stay in their ground state, so an ion's neutralisation energy and any heating of the electrons are left out. Along the part of its path that lies no more than 1 Å outside the slab, Lindhard and Scharff's formula puts the projectile's loss to them at 0.3 eV (1% of its energy), which is only a rough guide for so slow an atom, and ignores the slab's gap, which should lessen it. The usual cells' sizes and frictions were tested with the learned potential NEP89 and a ZBL repulsion, on 780 impacts of Ar at 25 to 75 eV on 13 surfaces, against cells of about 800 to 1,500 atoms, which for the amorphous ones were wider but no deeper. The projectile's fate was the same in 97%, and the energy that it kept differed by a mean 0.4% of the impact's. Where either cell lost an atom off its top, both lost as many in about 70%. The counts of broken bonds differed by 28% of their mean. This sort of impact hasn't been checked against measurements.", "depths": "Depths count down from the host's top, which is the highest atom of its own elements in the slab at rest, outside any loose molecule, and are negative above that. Bonds are judged by distance.", "first_atoms_near_the_line_of_flight_in_r²SCAN": [{"atom": "O", "depth_Å": 0.01, "off_the_line_by_Å": 1.58, "bonded_to": "2 Ti", "its_shortest_bond_Å": 1.83, "Bader_charge_e": -1.02}, {"atom": "Ti", "depth_Å": 0.87, "off_the_line_by_Å": 0.1, "bonded_to": "5 O", "its_shortest_bond_Å": 1.77, "Bader_charge_e": 2.25}, {"atom": "O", "depth_Å": 0.63, "off_the_line_by_Å": 1.88, "bonded_to": "3 Ti", "its_shortest_bond_Å": 1.97, "Bader_charge_e": -1.21}, {"atom": "O", "depth_Å": 1.45, "off_the_line_by_Å": 1.98, "bonded_to": "3 Ti", "its_shortest_bond_Å": 1.93, "Bader_charge_e": -1.2}], "outcome_in_r²SCAN": "The Ar is reflected, and keeps 2.80 eV (11.2% of its energy). Nothing else leaves within 182 fs. Once relaxed, atoms of the slab that have moved by over 1 Å: 1 Ti (it began 0.9 Å beneath the host's top). The furthest move is 2.22 Å. Bonds between its remaining atoms that are broken: 3 Ti–O. New ones: 3 Ti–O (1.90 to 2.06 Å).", "the_trajectory_in_r²SCAN": {"fs": 182, "steps": 86, "the_projectile's_greatest_depth_Å": -0.47, "its_closest_approaches_Å": {"O": 1.96, "Ti": 1.55}, "what_came_clear": [{"what": "Ar", "through": "the top", "clear_after_fs": 123, "kinetic_energy_far_away_eV": 2.8, "degrees_from_the_normal": 33, "turned_by_degrees": 147, "cost_of_the_rest_of_its_way_when_taken_out_eV": 0.02}], "greatest_kinetic_energy_of_one_of_the_slab's_atoms_eV": {"O": {"in_the_trajectory": 2.11, "from_a_head-on_collision_of_two_free_atoms": 20.42}, "Ti": {"in_the_trajectory": 13.13, "from_a_head-on_collision_of_two_free_atoms": 24.8}}, "where_the_energy_is_at_the_end_eV": {"the_motion_of_all_that_left": 2.8, "the_motion_of_all_that_stayed": 9.36, "potential_energy": 10.72, "taken_up_by_friction": 2.39, "lost_by_the_total's_error": -0.27}, "some_steps": {"columns": ["fs", "the projectile's depth, Å", "its kinetic energy, eV", "its nearest atom, Å", "the slab's kinetic energy, eV", "the potential energy, eV"], "rows": [[1.2, -3.37, 25.02, "O 3.73", 0.0, -0.02], [7.1, -2.72, 25.05, "O 3.15", 0.0, -0.02], [13.0, -2.07, 24.88, "O 2.61", 0.0, 0.17], [18.9, -1.43, 23.35, "O 2.17", 0.07, 1.65], [26.3, -0.72, 11.92, "Ti 1.64", 1.69, 11.47], [29.0, -0.56, 4.68, "Ti 1.55", 4.93, 15.55], [45.8, -0.71, 2.32, "O 2.47", 13.68, 9.13], [62.7, -1.21, 2.85, "O 3.10", 12.6, 9.63], [79.3, -1.73, 2.87, "O 3.39", 9.77, 12.41], [96.0, -2.25, 2.85, "O 3.44", 7.72, 14.37], [114.4, -2.82, 2.83, "O 3.62", 7.79, 14.11], [157.3, null, null, null, 8.78, 12.11]]}}, "the_hardest_collision": {"about": "The step with the greatest force on the projectile, before anything had left. Its potential energy counts from the slab at rest and the projectile far away, and is a single point in each method on r²SCAN's structures.", "fs": 29.0, "depth_Å": -0.56, "nearest_atom": "Ti", "distance_Å": 1.55, "r²SCAN_force_eV_per_Å": 50.7, "the_projectile's_kinetic_energy_eV": 4.68, "potential_energy_eV": {"r²SCAN": 15.55, "r²SCAN+rVV10": 15.38, "PBEsol": 14.77, "RPBE": 16.26}, "the_methods'_spread": "1.49 eV, which is 6% of the impact's energy"}, "afterwards": {"about": "The slab was relaxed in r²SCAN to forces of 0.06 eV/Å, which can leave a few tenths of an eV of strain. The lasting energy is that of this slab, and of each atom or group that was taken out, relaxed and at rest, over the untouched slab's and the free projectile's. The other methods' are single points on r²SCAN's structures.", "lasting_energy_eV (negative is downhill)": {"r²SCAN": 2.63, "r²SCAN+rVV10": 2.65, "PBEsol": 2.42, "RPBE": 2.1}, "methods_on_its_sign": "they agree", "starting_places_with_no_like_atom_within_1_Å": "1 Ti", "the_furthest_moves_of_over_1_Å": ["Ti from -0.09 -0.03 -0.87 to -0.06 -1.04 -2.85"]}, "starting_structure": {"about": "36 atoms at and beneath the first contact, relaxed in r²SCAN. All places are in Cartesian Å, with x and y from the aim, and z from the host's top. The line of flight crosses x = y = 0 at z = -0.87.", "cell": [[0.0, 10.247, 0.0], [-11.325, 0.0, 0.0], [0.0, 0.0, 26.8]], "r²SCAN_gap_on_these_k-points_eV": 2.95, "atoms": ["O -0.12 1.58 -0.01", "O 1.83 -3.55 0.00", "O 3.69 1.58 0.00", "O -1.98 -3.54 0.00", "O -3.83 1.58 0.00", "O -1.98 -0.55 -0.61", "O 1.80 -0.54 -0.63", "O -0.08 4.58 -0.63", "Ti -0.09 -0.03 -0.87", "Ti 3.69 -0.03 -0.86", "Ti -3.86 -0.03 -0.87", "Ti 1.81 5.09 -0.87", "Ti -0.10 2.74 -1.42", "Ti 1.81 -2.38 -1.42", "Ti -1.98 -2.38 -1.42", "Ti 3.69 2.74 -1.42", "Ti -3.85 2.74 -1.42", "O -1.98 3.15 -1.44", "O 3.69 -1.97 -1.44", "O -0.08 -1.98 -1.45", "O 1.80 3.14 -1.45", "O -3.87 -1.98 -1.45", "O 3.69 0.90 -2.37", "O -3.83 0.90 -2.37", "O 1.83 -4.22 -2.37", "O -1.98 -4.22 -2.37", "O -0.12 0.90 -2.37", "O -1.98 -1.99 -3.49", "O 1.83 -1.99 -3.49", "O -0.11 3.13 -3.49", "Ti -0.09 1.35 -4.35", "O 1.80 0.94 -4.37", "O -1.98 0.93 -4.38", "O -0.08 -0.54 -5.00", "Ti 1.81 -0.93 -5.03", "Ti -1.98 -0.94 -5.03"]}, "run_times": ["r²SCAN relaxation in VASP (144 atoms): 3,898 s on 32 vCPUs (AMD EPYC).", "single points of a free atom or molecule in VASP, in several spin states (r²SCAN) (1 atoms): 32 s on 16 vCPUs (AMD EPYC).", "a leg of a r²SCAN trajectory in VASP, 2 runs (145 atoms): 2,728 to 7,870 s each on 32 vCPUs (Intel Xeon).", "r²SCAN relaxation in VASP, after an impact (144 atoms): 4,015 s on 32 vCPUs (AMD EPYC).", "single points in VASP (r²SCAN, r²SCAN+rVV10, PBEsol, RPBE), 3 runs (144 to 145 atoms): 613 to 992 s each on 32 vCPUs (AMD EPYC, Intel Xeon).", "single points of a free atom or molecule in VASP, in several spin states (r²SCAN, r²SCAN+rVV10, PBEsol, RPBE) (1 atoms): 54 s on 16 vCPUs (AMD EPYC).", "r²SCAN single point in VASP, with Bader's charges by critic2 (144 atoms): 581 s on 32 vCPUs (AMD EPYC)."]}